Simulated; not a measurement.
{"material": "P4/mmm FePt(101) on C2/c Lu₂SiO₅(11-1)", "family": "metals on semiconductors and insulators", "design": {"substrate": "Lu2SiO5", "film": "FePt", "fit": 1}, "method": "One abrupt interface between two stoichiometric slabs in vacuum, at 0 K, with the film strained to the substrate. Indices are on the axes of each space group's standard setting. Each crystal was relaxed beforehand in r²SCAN+rVV10 in VASP. The learned potential PET-MAD ranked its faces and endings, and with D3 chose the arrangement, and but for magnetic metals and some other magnets set the film's thinning and inner displacements and each slab's far face, which DFT holds as they are. r²SCAN+rVV10 in our DFT code (PAW, 480 eV, dipole correction) relaxed up to 6 Å on each side of the interface, and the same atoms of each slab alone, for up to three pairs of endings. The values are those of the pair with the highest work of separation less the cost of its two cuts, which is the potential's less what the bare slabs gain in DFT. Band edges are those of the unstrained bulk crystals in HSE06, plus any spin–orbit shift from r²SCAN in VASP, lined up by the atoms' potentials in each slab's middle, and followed to the interface along any field there.", "check_against_measurements": {"summary": "The barriers were compared with published measurements on 249 pairs, whatever face was measured and with a pair's two barriers related by its measured gap, and were 0.45 eV off for electrons and 0.53 for holes (root mean square), with the largest misses on wide gaps. Their differences between two substrates under one metal beat predicting none, though for electrons only narrowly without the gaps of over 5 eV, but those between two metals on one substrate didn't: they were 0.44 eV off against 0.38, though 70% of those measured at 0.2 eV or more had the right sign. The works were compared with those of 62 pairs, mostly from liquid drops on ceramics or glass and then raised by 28% (the median by which the solid metals' calculated surface energies exceed their liquids' measured surface tensions), and were 0.76 J/m² too high on average, most of all on nitrides, SiC and diamond, and their differences were worse than predicting none (1.04 against 0.54 J/m²). The dipole is unchecked. Where two metals' barriers were calculated to differ by 0.65 eV or more, the measured difference was typically a third of that, so a ranking of metals is the calculation's, and may not hold in real contacts. The 25 electron barriers that were calculated at 0.6 eV or less, with 1.5 eV or more for holes, were 0.5 eV too low on average. About a fifth of the library was added after this comparison: most of its magnets, ordered alloys and semimetals, every crystal of over 24 atoms, and those with Pr, Nd or a noble gas. Eleven electron barriers with those metals, seven of them Cr's, were then 0.77 eV off, or 0.43 without Cr on BN, which was 2.2 eV too low. Three more were stopped unfinished.", "properties": {"electron barrier": {"bar": "missed, with an error in a change of substrate of 0.63 eV, against a bar of 0.40 and 1.31 for predicting no change", "least_change_taken_as_resolved": "0.65 eV"}, "hole barrier": {"bar": "missed, with an error in a change of substrate of 0.80 eV, against a bar of 0.40 and 1.71 for predicting no change", "least_change_taken_as_resolved": "0.8 eV"}}, "failed": {"a barrier's change between two metals on one substrate": "an error of 0.44 eV, against a bar of 0.40 and 0.38 for predicting no change", "work of separation": "an error in a change of 1.04 J/m², against a bar of 0.45 and 0.54 for predicting no change"}}, "known_limit": "Against measurements of liquid metals on crystals with a gap, this method's works of separation did worse than predicting no change. They are those of ideal, clean faces, and can be many times the measured ones, above all on diamond, SiC and nitrides. Where our DFT code holds a lanthanide's 4f shell in the core, it uses pslibrary's PAW files with an added f projector. That projector was set by agreement with VASP, so a repeat in VASP isn't wholly independent.", "warnings": ["The 4f electrons of Lu are held in the core, as for a trivalent atom, by pslibrary's PAW files with an added f projector that was set by agreement with VASP.", "Only those faces of Lu₂SiO₅ that have small cells were tried, so it may have one of lower energy.", "Nothing tests how far the two crystals would react in time, or whether this interface could be grown. Other faces, endings or oxygen contents can give very different values."], "caution": "Some of these results are doubtful; see the notes after them.", "substrate": {"formula": "Lu2SiO5", "space_group": "C2/c", "lattice_lengths_A": [14.141, 6.564, 10.09], "face": "(11-1)", "cells_in_the_ending": 1, "outer_planes_before_relaxing": "LuO₂, LuSiO₃ at 0.9 Å, Lu₂O at 1.6 Å, O₂ at 2.0 Å (the cut goes through a plane of LuO₃, and leaves it partly filled, with LuO₂)", "on_the_relaxed_bare_face": "each element's outermost atom lies at a depth of 0.0 Å for O, 0.3 Å for Lu and 1.0 Å for Si", "hse06_gap_eV": 6.52, "r2scan_rvv10_gap_without_spin_orbit_coupling_eV": 5.37, "spin_orbit_coupling_included": true, "bare_ionisation_energy_eV": 7.15, "bare_electron_affinity_eV": 0.63}, "film": {"formula": "FePt", "space_group": "P4/mmm", "lattice_lengths_A": [2.727, 2.727, 3.709], "face": "(101)", "cells_in_the_ending": 1, "outer_planes_before_relaxing": "FePt, FePt at 2.2 Å", "on_the_relaxed_bare_face": "each element's outermost atom lies at a depth of 0.0 Å for Fe and 0.1 Å for Pt", "note": "The lattice lengths are the unstrained crystal's, and the bare levels the strained film's.", "bare_work_function_eV": 4.95}, "fit": "6 cells of FePt(101) on 1 of Lu₂SiO₅(11-1), with [010] along [1-10], in 72.6 Å² and 200 atoms; the film is strained by +1.3% and −4.9% in the plane and +2.0% along its normal", "values": {"electron_barrier_eV": 2.81, "hole_barrier_eV": 3.7, "work_of_separation_J_per_m2": 1.38, "shortest_distance_across_A": 2.03, "interface_dipole_eV": 1.51}, "standard_errors": {}, "definitions": {"electron_barrier_eV": "The substrate's conduction edge less the Fermi level.", "hole_barrier_eV": "The Fermi level less the substrate's valence edge.", "work_of_separation_J_per_m2": "The energy to part the interface into two relaxed slabs, with the film still strained.", "shortest_distance_across_A": "The shortest distance between an atom of the substrate and one of the film.", "interface_dipole_eV": "How far joining raises the film's levels against the substrate's, from where a common vacuum level puts them."}, "search": ["the learned potential PET-MAD, with D3's dispersion, relaxed 32 placings, and has a work of separation of 1.49 J/m² for this one", "Lu₂SiO₅ ends, before relaxing and in one cell of its face, in LuO₂, LuSiO₃ at 0.9 Å, Lu₂O at 1.6 Å, O₂ at 2.0 Å (the cut goes through a plane of LuO₃, and leaves it partly filled, with LuO₂)", "FePt ends, before relaxing and in one cell of its face, in FePt, FePt at 2.2 Å", "FePt's (101) is (111) on the fcc-like axes that are often used for it", "the potential has no spin, and was given Cr in place of Fe", "in the search, ferromagnetic FePt kept its bulk's structure throughout"], "other_endings": [], "bonding": "shortest distance across 2.03 Å (Fe–O, the film's atom first); contacts within 1.17 times their covalent radii and 0.7 Å of both atoms' shortest: Fe–O 6.9 per nm² at 2.03–2.20 Å, Pt–Lu 6.9 per nm² at 2.66–3.65 Å, Fe–Lu 1.4 per nm² at 3.38 Å", "structure": {"cell_A": [[7.795, 0.0, 0.0], [-0.168, 9.313, 0.0], [0.0, 0.0, 48.0]], "symbols": "O O Lu O O Lu O Si O Lu Lu O O O Si O O Si O O O Lu Lu O Si O Lu O O Lu O O O O Lu O O Lu O Si O Lu Lu O O O Si O O Si O O O Lu Lu O Si O Lu O O Lu O O O O Lu O O Lu O Si O Lu Lu O O O Si O O Si O O O Lu Lu O Si O Lu O O Lu O O O O Lu O O Lu O Si O Lu Lu O O O Si O O Si O O O Lu Lu O Si O Lu O O Lu O O Fe Pt Fe Pt Fe Pt Fe Pt Fe Pt Fe Pt Fe Pt Fe Pt Fe Pt Fe Pt Fe Pt Fe Pt Fe Pt Fe Pt Fe Pt Fe Pt Fe Pt Fe Pt Fe Pt Fe Pt Fe Pt Fe Pt Fe Pt Fe Pt Fe Pt Fe Pt Fe Pt Fe Pt Fe Pt Fe Pt Fe Pt Fe Pt Fe Pt Fe Pt Fe Pt Fe Pt", "substrate_atoms": 128, "positions_from_the_learned_potential_A": [[3.35, 8.35, 6.75], [0.93, 3.57, 6.91], [3.95, 6.33, 7.12], [0.49, 0.86, 7.46], [2.92, 1.81, 7.61], [1.32, 8.33, 7.6], [5.24, 4.66, 7.53], [1.37, 2.22, 7.67], [2.16, 6.2, 8.05], [4.29, 0.45, 8.29], [0.43, 4.94, 8.42], [7.36, 7.1, 8.35], [4.71, 7.14, 8.9], [5.32, 2.29, 8.93], [5.16, 3.9, 8.94], [1.05, 2.71, 9.27], [2.41, 8.71, 9.37], [6.2, 7.62, 9.38], [6.01, 9.22, 9.47], [6.54, 4.28, 9.79], [3.87, 4.37, 9.84], [3.08, 6.43, 10.29], [7.05, 1.83, 10.24], [1.3, 5.29, 10.48], [2.05, 9.25, 10.88], [6.37, 7.04, 10.89], [2.28, 3.3, 10.97], [0.66, 0.2, 11.09], [3.12, 1.27, 11.08], [7.3, 5.18, 11.63], [2.68, 8.06, 11.78], [0.36, 3.14, 11.93], [6.13, 1.33, 12.17], [3.63, 5.74, 12.35], [6.78, 8.57, 12.44], [3.4, 3.17, 12.96], [5.83, 4.28, 13.0], [4.2, 1.12, 13.03], [0.07, 6.77, 13.09], [4.25, 4.53, 13.24], [4.99, 8.49, 13.59], [7.17, 2.66, 13.76], [3.22, 7.34, 13.83], [2.57, 0.09, 14.1], [7.66, 0.18, 14.31], [0.27, 4.58, 14.55], [0.13, 6.19, 14.6], [3.91, 5.03, 14.77], [5.32, 1.78, 14.8], [1.31, 0.62, 14.96], [1.16, 2.23, 15.02], [1.57, 6.63, 15.26], [6.66, 6.72, 15.47], [5.84, 8.78, 15.73], [2.06, 4.15, 15.8], [4.08, 7.63, 15.97], [4.98, 2.28, 16.32], [1.36, 0.04, 16.48], [5.03, 5.69, 16.54], [3.4, 2.53, 16.56], [5.83, 3.64, 16.6], [2.29, 7.55, 17.12], [5.6, 1.07, 17.22], [3.1, 5.48, 17.4], [1.1, 3.69, 17.63], [6.39, 8.1, 17.81], [1.91, 1.62, 17.91], [6.16, 5.54, 18.43], [0.8, 6.64, 18.47], [6.96, 3.49, 18.49], [2.84, 9.14, 18.55], [7.01, 6.89, 18.7], [0.12, 1.54, 19.06], [2.14, 5.02, 19.23], [6.16, 0.39, 19.3], [5.33, 2.46, 19.56], [2.63, 2.54, 19.77], [3.04, 6.94, 20.01], [2.89, 8.56, 20.07], [6.68, 7.4, 20.23], [0.29, 4.14, 20.26], [4.07, 2.98, 20.42], [3.93, 4.6, 20.48], [4.33, 9.0, 20.72], [1.63, 9.08, 20.93], [0.97, 1.83, 21.2], [4.82, 6.52, 21.26], [7.01, 0.68, 21.44], [-0.05, 4.64, 21.79], [4.13, 2.4, 21.94], [0.0, 8.05, 22.0], [6.17, 4.9, 22.03], [0.8, 6.0, 22.07], [5.22, 0.6, 22.59], [0.57, 3.44, 22.68], [5.84, 7.84, 22.89], [3.85, 6.04, 23.15], [1.46, 1.04, 23.25], [4.74, 4.0, 23.42], [1.18, 7.8, 23.89], [3.53, 9.07, 24.01], [1.9, 5.74, 23.98], [5.84, 2.2, 24.04], [1.94, 9.18, 24.19], [2.92, 3.8, 24.49], [4.86, 7.42, 24.82], [1.13, 2.64, 24.71], [0.32, 4.69, 25.31], [5.45, 4.93, 25.39], [5.87, 9.3, 25.44], [5.86, 1.57, 25.53], [1.67, 0.4, 25.69], [3.0, 6.19, 25.82], [6.88, 5.46, 26.06], [6.8, 7.05, 25.88], [7.3, 1.95, 26.2], [4.65, 2.12, 26.46], [3.73, 4.17, 26.66], [7.54, 8.81, 26.95], [2.06, 2.89, 26.79], [2.85, 7.03, 27.24], [6.95, 5.08, 27.64], [3.05, 0.89, 27.3], [1.35, 7.53, 27.51], [3.86, 8.26, 26.95], [0.2, 3.24, 27.67], [3.34, 5.78, 28.25], [1.06, 0.92, 28.49], [2.33, 6.7, 41.25], [0.99, 9.03, 41.25], [2.3, 8.34, 39.01], [1.04, 6.01, 39.01], [2.44, 0.66, 36.77], [1.01, 7.64, 36.77], [2.32, 6.95, 34.53], [0.98, 9.28, 34.53], [2.29, 8.58, 32.29], [1.04, 6.26, 32.29], [2.35, 5.56, 30.05], [1.01, 7.89, 30.05], [2.41, 2.05, 41.25], [1.07, 4.38, 41.25], [2.38, 3.68, 39.01], [1.13, 1.35, 39.01], [2.35, 5.32, 36.77], [1.1, 2.99, 36.77], [2.41, 2.29, 34.53], [1.07, 4.62, 34.53], [2.38, 3.93, 32.29], [1.12, 1.6, 32.29], [2.43, 0.91, 30.05], [1.09, 3.23, 30.05], [7.52, 6.7, 41.25], [6.18, 9.03, 41.25], [7.49, 8.34, 39.01], [6.24, 6.01, 39.01], [7.63, 0.66, 36.77], [6.21, 7.64, 36.77], [7.52, 6.95, 34.53], [6.18, 9.28, 34.53], [7.49, 8.58, 32.29], [6.23, 6.26, 32.29], [7.54, 5.56, 30.05], [6.2, 7.89, 30.05], [7.61, 2.05, 41.25], [6.27, 4.38, 41.25], [7.58, 3.68, 39.01], [6.32, 1.35, 39.01], [7.55, 5.32, 36.77], [6.29, 2.99, 36.77], [7.6, 2.29, 34.53], [6.26, 4.62, 34.53], [7.57, 3.93, 32.29], [6.32, 1.6, 32.29], [7.63, 0.91, 30.05], [6.29, 3.23, 30.05], [4.93, 6.7, 41.25], [3.58, 9.03, 41.25], [4.9, 8.34, 39.01], [3.64, 6.01, 39.01], [5.04, 0.66, 36.77], [3.61, 7.64, 36.77], [4.92, 6.95, 34.53], [3.58, 9.28, 34.53], [4.89, 8.58, 32.29], [3.63, 6.26, 32.29], [4.95, 5.56, 30.05], [3.61, 7.89, 30.05], [5.01, 2.05, 41.25], [3.67, 4.38, 41.25], [4.98, 3.68, 39.01], [3.72, 1.35, 39.01], [4.95, 5.32, 36.77], [3.69, 2.99, 36.77], [5.01, 2.29, 34.53], [3.66, 4.62, 34.53], [4.98, 3.93, 32.29], [3.72, 1.6, 32.29], [5.03, 0.91, 30.05], [3.69, 3.23, 30.05]], "relaxed_positions_A": [[3.35, 8.35, 6.75], [0.93, 3.57, 6.91], [3.95, 6.33, 7.12], [0.49, 0.86, 7.46], [2.92, 1.81, 7.61], [1.32, 8.33, 7.6], [5.24, 4.66, 7.53], [1.37, 2.22, 7.67], [2.16, 6.2, 8.05], [4.29, 0.45, 8.29], [0.43, 4.94, 8.42], [7.36, 7.1, 8.35], [4.71, 7.14, 8.9], [5.32, 2.29, 8.93], [5.16, 3.9, 8.94], [1.05, 2.71, 9.27], [2.41, 8.71, 9.37], [6.2, 7.62, 9.38], [6.01, 9.22, 9.47], [6.54, 4.28, 9.79], [3.87, 4.37, 9.84], [3.08, 6.43, 10.29], [7.05, 1.83, 10.24], [1.3, 5.29, 10.48], [2.05, 9.25, 10.88], [6.37, 7.04, 10.89], [2.28, 3.3, 10.97], [0.66, 0.2, 11.09], [3.12, 1.27, 11.08], [7.3, 5.18, 11.63], [2.68, 8.06, 11.78], [0.36, 3.14, 11.93], [6.13, 1.33, 12.17], [3.63, 5.74, 12.35], [6.78, 8.57, 12.44], [3.4, 3.17, 12.96], [5.83, 4.28, 13.0], [4.2, 1.12, 13.03], [0.07, 6.77, 13.09], [4.25, 4.53, 13.24], [4.99, 8.49, 13.59], [7.17, 2.66, 13.76], [3.22, 7.34, 13.83], [2.57, 0.09, 14.1], [7.66, 0.18, 14.31], [0.27, 4.58, 14.55], [0.13, 6.19, 14.6], [3.91, 5.03, 14.77], [5.32, 1.78, 14.8], [1.31, 0.62, 14.96], [1.16, 2.23, 15.02], [1.57, 6.63, 15.26], [6.66, 6.72, 15.47], [5.84, 8.78, 15.73], [2.06, 4.15, 15.8], [4.08, 7.63, 15.97], [4.98, 2.28, 16.32], [1.36, 0.04, 16.48], [5.03, 5.69, 16.54], [3.4, 2.53, 16.56], [5.83, 3.64, 16.6], [2.29, 7.55, 17.12], [5.6, 1.07, 17.22], [3.1, 5.48, 17.4], [1.1, 3.69, 17.63], [6.39, 8.1, 17.81], [1.91, 1.62, 17.91], [6.16, 5.54, 18.43], [0.8, 6.64, 18.47], [6.96, 3.49, 18.49], [2.84, 9.14, 18.55], [7.01, 6.89, 18.7], [0.12, 1.54, 19.06], [2.14, 5.02, 19.23], [6.16, 0.39, 19.3], [5.33, 2.46, 19.56], [2.63, 2.54, 19.77], [3.04, 6.94, 20.01], [2.89, 8.56, 20.07], [6.68, 7.4, 20.23], [0.29, 4.14, 20.26], [4.07, 2.98, 20.42], [3.93, 4.6, 20.48], [4.33, 9.0, 20.72], [1.63, 9.08, 20.93], [0.97, 1.83, 21.2], [4.82, 6.52, 21.26], [7.01, 0.68, 21.44], [-0.05, 4.64, 21.79], [4.13, 2.4, 21.94], [0.0, 8.05, 22.0], [6.17, 4.9, 22.03], [0.8, 6.0, 22.07], [5.22, 0.6, 22.59], [0.57, 3.44, 22.68], [5.85, 7.86, 22.88], [3.89, 6.04, 23.12], [1.48, 1.09, 23.24], [4.74, 4.0, 23.39], [1.2, 7.83, 23.85], [3.55, 9.07, 23.98], [1.94, 5.77, 23.92], [5.8, 2.2, 24.02], [1.96, 9.22, 24.15], [2.92, 3.83, 24.47], [4.89, 7.44, 24.8], [1.12, 2.69, 24.71], [0.35, 4.77, 25.15], [5.48, 4.88, 25.37], [5.92, 9.33, 25.44], [5.88, 1.61, 25.53], [1.68, 0.43, 25.65], [3.04, 6.26, 25.71], [6.92, 5.4, 26.02], [6.76, 7.01, 25.91], [7.29, 2.09, 26.18], [4.62, 2.12, 26.43], [3.7, 4.19, 26.54], [7.6, 8.8, 26.85], [2.07, 2.92, 26.77], [2.86, 7.07, 27.14], [7.1, 4.95, 27.59], [3.03, 0.93, 27.28], [1.36, 7.52, 27.46], [3.83, 8.33, 26.9], [0.32, 3.04, 27.87], [3.41, 5.81, 28.1], [1.01, 0.92, 28.32], [2.34, 6.73, 41.17], [1.0, 9.06, 41.17], [2.31, 8.36, 38.93], [1.05, 6.03, 38.93], [2.45, 0.68, 36.69], [1.02, 7.67, 36.69], [2.3, 6.91, 34.41], [0.98, 9.25, 34.52], [2.2, 8.38, 32.37], [1.01, 5.96, 32.12], [2.49, 5.61, 29.89], [0.99, 7.76, 30.1], [2.42, 2.07, 41.17], [1.08, 4.4, 41.17], [2.39, 3.71, 38.93], [1.14, 1.38, 38.93], [2.36, 5.34, 36.69], [1.11, 3.01, 36.69], [2.42, 2.25, 34.48], [1.06, 4.6, 34.49], [2.48, 3.73, 32.44], [1.09, 1.47, 32.29], [2.22, 0.98, 30.05], [1.07, 3.56, 30.37], [7.54, 6.73, 41.17], [6.19, 9.06, 41.17], [7.51, 8.36, 38.93], [6.25, 6.03, 38.93], [7.64, 0.68, 36.69], [6.22, 7.67, 36.69], [7.53, 6.92, 34.37], [6.18, 9.24, 34.49], [7.5, 8.39, 32.28], [6.22, 6.07, 32.05], [7.47, 5.62, 29.6], [6.16, 7.95, 29.98], [7.62, 2.07, 41.17], [6.28, 4.4, 41.17], [7.59, 3.71, 38.93], [6.33, 1.38, 38.93], [7.56, 5.34, 36.69], [6.3, 3.01, 36.69], [7.58, 2.25, 34.49], [6.25, 4.64, 34.5], [7.46, 3.73, 32.45], [6.3, 1.39, 32.21], [7.64, 0.9, 30.0], [6.24, 3.28, 30.13], [4.94, 6.73, 41.17], [3.6, 9.06, 41.17], [4.91, 8.36, 38.93], [3.65, 6.03, 38.93], [5.05, 0.68, 36.69], [3.62, 7.67, 36.69], [4.93, 6.92, 34.41], [3.58, 9.24, 34.5], [4.91, 8.38, 32.37], [3.62, 6.11, 32.21], [4.73, 5.59, 29.84], [3.58, 8.13, 30.19], [5.02, 2.07, 41.17], [3.68, 4.4, 41.17], [4.99, 3.71, 38.93], [3.73, 1.38, 38.93], [4.96, 5.34, 36.69], [3.7, 3.01, 36.69], [5.01, 2.27, 34.44], [3.66, 4.63, 34.53], [4.91, 3.76, 32.35], [3.7, 1.39, 32.23], [5.08, 0.97, 29.96], [3.65, 3.13, 30.03]], "largest_force_eV_per_A": 1.178}, "notes_on_the_results": {"warnings": ["Lu₂SiO₅'s bare levels, and so the dipole, are those of its partly filled plane, and may be far from a real surface's. So may the line-up, where the crystals hardly bond.", "Relaxation hadn't settled in the joined cell (1.18 eV/Å)."]}, "run_times": ["structure search with the learned potential PET-MAD and D3 (200 atoms): 472 s on 16 vCPUs (Intel Xeon).", "r²SCAN+rVV10 potentials and edges of a bulk crystal in our DFT code (32 atoms): 26 s on 16 vCPUs (AMD EPYC).", "HSE06 band edges of a bulk crystal in our DFT code (32 atoms): 62 s on 60 vCPUs (AMD EPYC).", "r²SCAN+rVV10 relaxation of a slab in our DFT code, 4 runs (128 to 200 atoms): 511 to 6,670 s each on 16 vCPUs (Intel Xeon).", "r²SCAN+rVV10 single point of a slab in our DFT code (200 atoms): 3,427 s on 60 vCPUs (Intel Xeon).", "r²SCAN+rVV10 single point of a slab in our DFT code (128 atoms): 434 s on 16 vCPUs (Intel Xeon).", "r²SCAN+rVV10 relaxation of a slab in our DFT code (72 atoms): 284 s on 16 vCPUs (Intel Xeon).", "r²SCAN+rVV10 single point of a slab in our DFT code (72 atoms): 522 s on 16 vCPUs (Intel Xeon)."]}